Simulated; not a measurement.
{"material": "P3₁21 GaAsO₄(0001) on R-3 CrCl₃(0001)", "family": "junctions of semiconductors and insulators", "design": {"substrate": "CrCl3", "film": "GaAsO4", "fit": 1}, "method": "One abrupt interface between two stoichiometric slabs in vacuum, at 0 K, with the film strained to the substrate. Indices are on the axes of each space group's standard setting. Each crystal was relaxed beforehand in r²SCAN+rVV10 in VASP. The learned potential PET-MAD ranked its faces and endings, and with D3 chose the arrangement, and but for magnetic metals and some other magnets set the film's thinning and inner displacements and each slab's far face, which DFT holds as they are. r²SCAN+rVV10 in our DFT code (PAW, 480 eV, dipole correction) relaxed up to 6 Å on each side of the interface, and the same atoms of each slab alone, for up to three pairs of endings. The values are those of the pair with the highest work of separation less the cost of its two cuts, which is the potential's less what the bare slabs gain in DFT. Band edges are those of the unstrained bulk crystals in HSE06, plus any spin–orbit shift from r²SCAN in VASP, lined up by the atoms' potentials in each slab's middle, and followed to the interface along any field there.", "check_against_measurements": {"summary": "The valence offsets were compared with published measurements on 103 pairs, whatever face was measured, and the conduction offsets on 40, many of them derived from measured gaps. They were 0.91 and 0.93 eV off (root mean square). Half of the valence offsets were within 0.38 eV, but 19 missed by over 1 eV, and the worst by 3.9 eV. Sorted afterwards, those with a face that is said to be made neutral by a partly filled plane, or with a warning of a field, did no better than predicting no change, and those with a gap of over 6 eV were about 1.2 eV off. The work and the dipole are unchecked. About a fifth of the library was added after this comparison: most of its magnets, ordered alloys and semimetals, every crystal of over 24 atoms, and those with Pr, Nd or a noble gas.", "properties": {"valence offset": {"bar": "missed, with a mean error in a change of 0.92 eV, against a bar of 0.35 and 1.76 for predicting no change", "least_change_taken_as_resolved": "0.95 eV"}, "conduction offset": {"bar": "missed, with a mean error in a change of 0.70 eV, against a bar of 0.35 and 1.42 for predicting no change", "least_change_taken_as_resolved": "0.95 eV"}}}, "warnings": ["HSE06 can miss a magnet's gap by over 1 eV. It makes those of iron(III)'s and chromium(III)'s oxides too wide, and those of manganese(II)'s compounds too narrow.", "Nothing tests how far the two crystals would react in time, or whether this interface could be grown. Other faces, endings or oxygen contents can give very different values."], "caution": "Some of these results are doubtful; see the notes after them.", "substrate": {"formula": "CrCl3", "space_group": "R-3", "lattice_lengths_A": [5.952, 5.952, 17.203], "face": "(0001)", "cells_in_the_ending": 1, "outer_planes_before_relaxing": "Cl₃, Cr₂ at 1.3 Å, Cl₃ at 2.7 Å", "on_the_relaxed_bare_face": "each element's outermost atom lies at a depth of 0.0 Å for Cl and 1.3 Å for Cr", "hse06_gap_eV": 3.91, "r2scan_rvv10_gap_without_spin_orbit_coupling_eV": 2.43, "spin_orbit_coupling_included": false, "bare_ionisation_energy_eV": 8.34, "bare_electron_affinity_eV": 4.43}, "film": {"formula": "GaAsO4", "space_group": "P3_121", "lattice_lengths_A": [4.926, 4.926, 11.423], "face": "(0001)", "cells_in_the_ending": 4, "outer_planes_before_relaxing": "Ga₂, O₄ at 0.5 Å, O₄ at 1.5 Å, As₄ at 1.9 Å", "on_the_relaxed_bare_face": "each element's outermost atom lies at a depth of 0.0 Å for O, 0.6 Å for Ga and 1.2 Å for As", "note": "The lattice lengths are the unstrained crystal's, and the bare levels the strained film's.", "hse06_gap_eV": 5.31, "r2scan_rvv10_gap_without_spin_orbit_coupling_eV": 4.0, "spin_orbit_coupling_included": true, "bare_ionisation_energy_eV": 9.74, "bare_electron_affinity_eV": 4.43}, "fit": "4 cells of GaAsO₄(0001) on 3 of CrCl₃(0001), with [2-1-10] along [10-10], in 92.0 Å² and 216 atoms; the film is strained by +4.6% and +4.6% in the plane and −1.9% along its normal", "values": {"work_of_separation_J_per_m2": 0.16, "shortest_distance_across_A": 2.74}, "standard_errors": {}, "definitions": {"work_of_separation_J_per_m2": "The energy to part the interface into two relaxed slabs, with the film still strained.", "shortest_distance_across_A": "The shortest distance between an atom of the substrate and one of the film.", "standard_errors": "Rough allowances for tied endings, a field in a slab, charge in r²SCAN's bands or a semimetal's gap on the k-mesh. They aren't statistical, and leave out the method's own error."}, "search": ["the learned potential PET-MAD, with D3's dispersion, relaxed 32 placings, and has a work of separation of 0.16 J/m² for this one", "CrCl₃ ends, before relaxing and in one cell of its face, in Cl₃, Cr₂ at 1.3 Å, Cl₃ at 2.7 Å", "GaAsO₄(0001) is made neutral by a partly filled outer plane, and ends, before relaxing and in 4 cells of its face, in Ga₂, O₄ at 0.5 Å, O₄ at 1.5 Å, As₄ at 1.9 Å", "GaAsO₄ is chiral, and the search may have laid it in either hand", "the potential has no spin, and was given Al in place of Cr", "in the search, magnetic CrCl₃ kept its bulk's structure throughout"], "bonding": "shortest distance across 2.74 Å (Ga–Cl, the film's atom first); contacts within 1.17 times their covalent radii and 0.7 Å of both atoms' shortest: none", "magnetism": ["bulk CrCl₃ is ferromagnetic, with 3.0 µB on Cr and 3.0 µB for each formula unit, which came lowest from 8 collinear starts in VASP's r²SCAN before it was relaxed, though another nearly ties with it; longer and non-collinear orders weren't tried, and the real crystal's may differ", "in our DFT code's spheres, which differ from VASP's, its magnetic atoms nearest the interface have 2.7 µB on Cr, against 2.7 µB on Cr at the bare face; inside the slab they have 2.7 µB on Cr", "with spins started as in the bulk, the joined cell has 72.0 µB, and its parts 72.0"], "moments_of_the_structures_atoms_bohr_magnetons": [-0.01, -0.01, -0.01, 2.7, 2.7, -0.01, -0.01, -0.01, -0.01, -0.01, -0.01, 2.7, 2.7, -0.01, -0.01, -0.01, -0.01, -0.01, -0.01, 2.7, 2.7, -0.01, -0.01, -0.01, -0.01, -0.01, -0.01, 2.69, 2.69, -0.01, -0.01, -0.01, -0.01, -0.01, -0.01, 2.7, 2.7, -0.01, -0.01, -0.01, -0.01, -0.01, -0.01, 2.7, 2.7, -0.01, -0.01, -0.01, -0.01, -0.01, -0.01, 2.7, 2.7, -0.01, -0.01, -0.01, -0.01, -0.01, -0.01, 2.7, 2.69, -0.01, -0.01, -0.01, -0.01, -0.01, -0.01, 2.7, 2.7, -0.01, -0.01, -0.01, -0.01, -0.01, -0.01, 2.7, 2.7, -0.01, -0.01, -0.01, -0.01, -0.01, -0.01, 2.7, 2.7, -0.01, -0.01, -0.01, -0.01, -0.01, -0.02, 2.69, 2.69, -0.01, -0.01, -0.01, 0.0, -0.0, -0.0, 0.0, -0.0, 0.0, -0.0, -0.0, 0.0, -0.0, -0.0, -0.0, -0.0, -0.0, 0.0, 0.0, 0.0, 0.0, 0.0, 0.0, -0.0, -0.0, -0.0, -0.0, 0.0, -0.0, -0.0, -0.0, -0.0, -0.0, 0.0, 0.0, -0.0, -0.0, 0.0, 0.0, 0.0, 0.0, 0.0, 0.0, 0.0, 0.0, -0.0, 0.0, 0.0, 0.0, -0.0, -0.0, 0.0, -0.0, -0.0, -0.0, -0.0, -0.0, -0.0, -0.0, -0.0, -0.0, 0.0, -0.0, -0.0, 0.0, 0.0, 0.0, 0.0, 0.0, 0.0, 0.0, 0.0, 0.0, -0.0, -0.0, 0.0, -0.0, 0.0, 0.0, 0.0, 0.0, -0.0, 0.0, 0.0, 0.0, 0.0, 0.0, 0.0, 0.0, 0.0, 0.0, 0.0, 0.0, 0.0, 0.0, 0.0, 0.0, 0.0, 0.0, 0.0, 0.0, 0.0, 0.0, -0.0, -0.0, 0.0, 0.0, 0.0, 0.0, 0.0, 0.0, 0.0, 0.0, 0.0, 0.0, 0.0, 0.0, -0.0, -0.0, 0.0, -0.0, 0.0, 0.0], "structure": {"cell_A": [[8.927, 5.154, 0.0], [-8.927, 5.154, 0.0], [0.0, 0.0, 53.76]], "symbols": "Cl Cl Cl Cr Cr Cl Cl Cl Cl Cl Cl Cr Cr Cl Cl Cl Cl Cl Cl Cr Cr Cl Cl Cl Cl Cl Cl Cr Cr Cl Cl Cl Cl Cl Cl Cr Cr Cl Cl Cl Cl Cl Cl Cr Cr Cl Cl Cl Cl Cl Cl Cr Cr Cl Cl Cl Cl Cl Cl Cr Cr Cl Cl Cl Cl Cl Cl Cr Cr Cl Cl Cl Cl Cl Cl Cr Cr Cl Cl Cl Cl Cl Cl Cr Cr Cl Cl Cl Cl Cl Cl Cr Cr Cl Cl Cl Ga Ga O O O O O O O O As As As As O O O O O O O O Ga Ga Ga Ga O O O O O O O O As As As As O O O O O O O O Ga Ga Ga Ga O O O O O O O O As As As As O O O O O O O O Ga Ga Ga Ga O O O O O O O O As As As As O O O O O O O O Ga Ga Ga Ga O O O O O O O O As As As As O O O O O O O O Ga Ga", "substrate_atoms": 96, "positions_from_the_learned_potential_A": [[-0.88, 8.59, 6.81], [1.93, 6.77, 6.81], [-1.05, 5.25, 6.81], [-0.0, 6.87, 8.14], [-8.93, 5.15, 8.14], [0.88, 8.59, 9.47], [1.05, 5.25, 9.47], [-1.92, 6.78, 9.47], [2.1, 6.88, 12.55], [-7.0, 5.06, 12.55], [-4.03, 3.53, 12.55], [2.98, 5.15, 13.87], [-5.95, 3.44, 13.88], [3.86, 6.87, 15.21], [1.05, 8.69, 15.21], [-4.9, 5.06, 15.21], [-0.88, 5.16, 18.28], [-1.05, 8.49, 18.28], [1.92, 6.97, 18.28], [-5.95, 3.44, 19.61], [0.0, 6.87, 19.61], [-5.07, 5.15, 20.94], [4.02, 6.97, 20.94], [1.05, 8.49, 20.94], [-0.88, 8.59, 24.01], [1.93, 6.77, 24.01], [-1.05, 5.25, 24.01], [-0.0, 6.87, 25.34], [-8.93, 5.15, 25.35], [0.88, 8.59, 26.68], [1.05, 5.25, 26.68], [-1.92, 6.78, 26.68], [2.1, 3.44, 6.81], [-4.02, 6.77, 6.81], [-7.0, 5.25, 6.81], [2.98, 1.72, 8.14], [2.98, 5.15, 8.14], [3.86, 3.43, 9.47], [-4.91, 5.25, 9.47], [1.05, 1.62, 9.47], [-3.86, 6.88, 12.55], [4.91, 5.06, 12.55], [-1.05, 8.69, 12.55], [-2.98, 5.15, 13.87], [-2.98, 8.59, 13.88], [-2.1, 6.87, 15.21], [4.02, 3.53, 15.21], [7.0, 5.06, 15.21], [-6.83, 5.16, 18.28], [1.93, 3.34, 18.28], [-4.03, 6.97, 18.28], [5.95, 3.44, 19.61], [-5.95, 6.87, 19.61], [6.83, 5.15, 20.94], [-1.93, 6.97, 20.94], [4.03, 3.34, 20.94], [2.1, 3.44, 24.01], [-4.02, 6.77, 24.01], [-7.0, 5.25, 24.01], [2.98, 1.72, 25.34], [2.98, 5.15, 25.35], [3.86, 3.43, 26.68], [-4.91, 5.25, 26.68], [1.05, 1.62, 26.68], [-3.86, 3.44, 6.81], [-1.05, 1.62, 6.81], [4.9, 5.25, 6.81], [-2.98, 1.72, 8.14], [-2.98, 5.15, 8.14], [-2.1, 3.43, 9.47], [7.0, 5.25, 9.47], [4.03, 6.78, 9.47], [-0.88, 1.72, 12.55], [-1.05, 5.06, 12.55], [1.92, 3.53, 12.55], [-0.0, 0.0, 13.87], [0.0, 3.44, 13.88], [0.88, 1.71, 15.21], [-1.93, 3.53, 15.21], [1.05, 5.06, 15.21], [5.07, 5.16, 18.28], [-4.02, 3.34, 18.28], [-1.05, 1.81, 18.28], [-0.0, 3.44, 19.61], [-2.98, 1.72, 19.61], [0.88, 5.15, 20.94], [1.05, 1.82, 20.94], [-1.92, 3.34, 20.94], [-3.86, 3.44, 24.01], [-1.05, 1.62, 24.01], [4.9, 5.25, 24.01], [-2.98, 1.72, 25.34], [-2.98, 5.15, 25.35], [-2.1, 3.43, 26.68], [7.0, 5.25, 26.68], [4.03, 6.78, 26.68], [3.09, 8.3, 46.41], [7.57, 5.57, 46.44], [6.23, 4.2, 46.93], [-6.73, 4.67, 46.77], [-2.27, 1.96, 46.82], [2.05, 6.89, 46.95], [4.31, 5.39, 45.39], [0.26, 1.18, 46.35], [-4.15, 3.83, 46.49], [0.05, 8.09, 45.39], [5.51, 4.22, 45.36], [-7.3, 5.72, 45.55], [-2.79, 3.12, 45.68], [1.14, 6.87, 45.4], [7.04, 4.89, 44.68], [2.75, 1.82, 45.25], [-1.61, 4.23, 45.26], [2.7, 7.53, 44.61], [-3.62, 7.87, 44.63], [-7.69, 5.02, 44.07], [-3.19, 2.51, 44.14], [0.85, 5.49, 44.44], [-5.01, 6.89, 43.79], [-0.4, 9.33, 43.74], [4.18, 6.77, 43.7], [-0.49, 4.32, 43.77], [-0.12, 7.71, 42.97], [-4.7, 5.17, 43.11], [-0.25, 2.6, 43.1], [4.4, 5.16, 42.93], [3.45, 2.65, 42.27], [8.09, 5.19, 42.18], [3.65, 7.77, 42.15], [-1.05, 5.23, 42.27], [-0.78, 6.82, 41.75], [-5.25, 4.24, 41.75], [-0.78, 1.66, 41.75], [3.68, 4.24, 41.75], [-2.32, 7.33, 41.28], [-6.79, 4.75, 41.28], [-2.32, 2.18, 41.28], [2.14, 4.75, 41.28], [4.72, 4.41, 40.42], [0.25, 1.83, 40.42], [-4.21, 4.41, 40.42], [0.25, 6.99, 40.42], [-2.83, 8.46, 39.91], [-7.29, 5.89, 39.91], [-2.83, 3.31, 39.91], [1.64, 5.89, 39.91], [-1.4, 9.47, 39.36], [-5.86, 6.89, 39.36], [-1.4, 4.32, 39.36], [3.07, 6.89, 39.36], [-3.36, 7.52, 38.43], [-7.83, 4.94, 38.43], [-3.36, 2.37, 38.43], [1.1, 4.94, 38.43], [-4.83, 6.8, 38.02], [-0.37, 9.38, 38.02], [4.09, 6.8, 38.02], [-0.37, 4.23, 38.02], [-0.05, 7.79, 37.54], [-4.51, 5.22, 37.54], [-0.05, 2.64, 37.54], [4.42, 5.22, 37.54], [3.43, 2.46, 36.69], [7.89, 5.03, 36.69], [3.43, 7.61, 36.69], [-1.04, 5.03, 36.69], [-0.78, 6.78, 36.18], [-5.24, 4.21, 36.18], [-0.78, 1.63, 36.18], [3.68, 4.21, 36.18], [-2.37, 7.52, 35.62], [-6.83, 4.94, 35.62], [-2.37, 2.36, 35.62], [2.1, 4.94, 35.62], [4.77, 4.22, 34.7], [0.31, 1.65, 34.7], [-4.15, 4.22, 34.7], [0.31, 6.8, 34.7], [-2.8, 8.46, 34.28], [-7.27, 5.88, 34.28], [-2.8, 3.3, 34.28], [1.66, 5.88, 34.28], [7.33, 4.34, 33.74], [2.88, 1.74, 33.7], [-1.59, 4.32, 33.71], [2.89, 6.91, 33.8], [-3.28, 7.42, 33.01], [-7.68, 4.79, 33.05], [-3.16, 2.17, 33.13], [1.29, 4.9, 32.95], [-4.91, 7.03, 32.22], [-0.34, 9.31, 32.41], [4.22, 6.61, 32.58], [-0.25, 4.08, 32.47], [-0.26, 7.52, 31.93], [-5.02, 5.24, 31.54], [0.1, 2.35, 31.98], [4.48, 4.96, 31.96], [3.45, 2.86, 30.8], [8.32, 5.13, 30.81], [3.61, 7.69, 31.17], [-0.94, 4.97, 30.9], [-0.9, 6.78, 30.53], [-5.03, 4.07, 30.36], [-0.8, 1.64, 30.71], [4.01, 4.44, 30.39], [-2.39, 7.07, 29.99], [-6.35, 3.72, 29.33], [-2.4, 2.21, 30.81], [2.55, 5.32, 30.02], [5.11, 4.63, 29.22], [-0.49, 2.58, 29.29], [-3.66, 4.21, 29.37], [0.39, 6.96, 29.43], [-1.95, 3.73, 29.8], [2.17, 7.08, 29.88]], "relaxed_positions_A": [[-0.88, 8.59, 6.81], [1.93, 6.77, 6.81], [-1.05, 5.25, 6.81], [0.0, 6.87, 8.14], [-8.93, 5.15, 8.14], [0.88, 8.59, 9.47], [1.05, 5.25, 9.47], [-1.92, 6.78, 9.47], [2.1, 6.88, 12.55], [-7.0, 5.06, 12.55], [-4.03, 3.53, 12.55], [2.98, 5.15, 13.87], [-5.95, 3.44, 13.88], [3.86, 6.87, 15.21], [1.05, 8.69, 15.21], [-4.9, 5.06, 15.21], [-0.88, 5.16, 18.28], [-1.05, 8.49, 18.28], [1.92, 6.97, 18.28], [-5.95, 3.44, 19.61], [0.0, 6.87, 19.61], [-5.07, 5.15, 20.94], [4.02, 6.97, 20.94], [1.05, 8.49, 20.94], [-0.88, 8.64, 24.13], [1.95, 6.82, 24.13], [-1.04, 5.3, 24.14], [0.02, 6.93, 25.46], [-8.91, 5.21, 25.46], [0.9, 8.65, 26.77], [1.07, 5.31, 26.81], [-1.91, 6.85, 26.8], [2.1, 3.44, 6.81], [-4.02, 6.77, 6.81], [-7.0, 5.25, 6.81], [2.98, 1.72, 8.14], [2.98, 5.15, 8.14], [3.86, 3.43, 9.47], [-4.91, 5.25, 9.47], [1.05, 1.62, 9.47], [-3.86, 6.88, 12.55], [4.91, 5.06, 12.55], [-1.05, 8.69, 12.55], [-2.98, 5.15, 13.87], [-2.98, 8.59, 13.88], [-2.1, 6.87, 15.21], [4.02, 3.53, 15.21], [7.0, 5.06, 15.21], [-6.83, 5.16, 18.28], [1.93, 3.34, 18.28], [-4.03, 6.97, 18.28], [5.95, 3.44, 19.61], [-5.95, 6.87, 19.61], [6.83, 5.15, 20.94], [-1.93, 6.97, 20.94], [4.03, 3.34, 20.94], [2.12, 3.52, 24.09], [-4.0, 6.82, 24.1], [-7.01, 5.32, 24.08], [2.98, 1.78, 25.42], [2.99, 5.19, 25.48], [3.85, 3.47, 26.78], [-4.9, 5.33, 26.76], [1.09, 1.66, 26.78], [-3.86, 3.44, 6.81], [-1.05, 1.62, 6.81], [4.9, 5.25, 6.81], [-2.98, 1.72, 8.14], [-2.98, 5.15, 8.14], [-2.1, 3.43, 9.47], [7.0, 5.25, 9.47], [4.03, 6.78, 9.47], [-0.88, 1.72, 12.55], [-1.05, 5.06, 12.55], [1.92, 3.53, 12.55], [0.0, 0.0, 13.87], [0.0, 3.44, 13.88], [0.88, 1.71, 15.21], [-1.93, 3.53, 15.21], [1.05, 5.06, 15.21], [5.07, 5.16, 18.28], [-4.02, 3.34, 18.28], [-1.05, 1.81, 18.28], [0.0, 3.44, 19.61], [-2.98, 1.72, 19.61], [0.88, 5.15, 20.94], [1.05, 1.82, 20.94], [-1.92, 3.34, 20.94], [-3.83, 3.48, 24.2], [-1.06, 1.69, 24.17], [4.94, 5.32, 24.17], [-2.95, 1.75, 25.53], [-2.97, 5.25, 25.47], [-2.03, 3.55, 26.86], [7.05, 5.31, 26.84], [4.04, 6.81, 26.86], [3.09, 8.26, 46.32], [7.57, 5.53, 46.36], [6.24, 4.16, 46.85], [-6.72, 4.64, 46.69], [-2.27, 1.92, 46.73], [2.06, 6.85, 46.87], [4.32, 5.35, 45.31], [0.27, 1.15, 46.26], [-4.14, 3.79, 46.41], [0.06, 8.06, 45.3], [5.52, 4.19, 45.28], [-7.3, 5.69, 45.47], [-2.79, 3.08, 45.6], [1.14, 6.83, 45.32], [7.04, 4.86, 44.6], [2.75, 1.78, 45.17], [-1.6, 4.2, 45.18], [2.7, 7.49, 44.53], [-3.62, 7.83, 44.55], [-7.68, 4.98, 43.99], [-3.19, 2.48, 44.06], [0.86, 5.45, 44.36], [-5.0, 6.85, 43.71], [-0.39, 9.29, 43.66], [4.19, 6.74, 43.62], [-0.48, 4.28, 43.68], [-0.11, 7.67, 42.88], [-4.7, 5.13, 43.03], [-0.24, 2.56, 43.02], [4.41, 5.12, 42.84], [3.46, 2.61, 42.19], [8.09, 5.16, 42.1], [3.66, 7.74, 42.07], [-1.05, 5.19, 42.19], [-0.78, 6.78, 41.67], [-5.24, 4.2, 41.67], [-0.78, 1.63, 41.67], [3.69, 4.2, 41.67], [-2.32, 7.29, 41.2], [-6.78, 4.72, 41.2], [-2.32, 2.14, 41.2], [2.15, 4.72, 41.2], [4.72, 4.37, 40.34], [0.26, 1.8, 40.34], [-4.21, 4.37, 40.34], [0.26, 6.95, 40.34], [-2.82, 8.43, 39.83], [-7.29, 5.85, 39.83], [-2.82, 3.27, 39.83], [1.64, 5.85, 39.83], [-1.39, 9.44, 39.27], [-5.86, 6.86, 39.27], [-1.39, 4.28, 39.27], [3.07, 6.86, 39.27], [-3.36, 7.48, 38.35], [-7.82, 4.91, 38.35], [-3.36, 2.33, 38.35], [1.11, 4.91, 38.35], [-4.83, 6.77, 37.93], [-0.36, 9.35, 37.93], [4.1, 6.77, 37.93], [-0.36, 4.19, 37.93], [-0.04, 7.76, 37.46], [-4.5, 5.18, 37.46], [-0.04, 2.6, 37.46], [4.42, 5.18, 37.46], [3.43, 2.42, 36.6], [7.89, 5.0, 36.6], [3.43, 7.58, 36.6], [-1.03, 5.0, 36.6], [-0.77, 6.75, 36.09], [-5.24, 4.17, 36.09], [-0.77, 1.59, 36.09], [3.69, 4.17, 36.09], [-2.36, 7.48, 35.53], [-6.82, 4.9, 35.53], [-2.36, 2.33, 35.53], [2.1, 4.9, 35.53], [4.78, 4.19, 34.62], [0.32, 1.61, 34.62], [-4.15, 4.19, 34.62], [0.32, 6.77, 34.62], [-2.8, 8.42, 34.2], [-7.26, 5.84, 34.2], [-2.8, 3.27, 34.2], [1.67, 5.84, 34.2], [7.35, 4.3, 33.68], [2.88, 1.71, 33.63], [-1.59, 4.3, 33.63], [2.91, 6.87, 33.72], [-3.27, 7.38, 32.94], [-7.67, 4.74, 32.97], [-3.15, 2.12, 33.05], [1.28, 4.86, 32.88], [-4.91, 6.99, 32.14], [-0.34, 9.26, 32.33], [4.23, 6.58, 32.48], [-0.28, 4.07, 32.35], [-0.25, 7.47, 31.86], [-5.02, 5.2, 31.51], [0.03, 2.31, 31.93], [4.5, 4.92, 31.9], [3.43, 2.82, 30.73], [8.28, 5.09, 30.77], [3.63, 7.66, 31.07], [-0.96, 4.93, 30.78], [-0.9, 6.75, 30.44], [-5.02, 4.06, 30.3], [-0.84, 1.6, 30.65], [3.99, 4.4, 30.33], [-2.39, 7.1, 29.94], [-6.36, 3.73, 29.29], [-2.44, 2.19, 30.67], [2.53, 5.31, 29.98], [5.09, 4.59, 29.17], [-0.44, 2.51, 29.24], [-3.66, 4.24, 29.32], [0.4, 6.93, 29.36], [-1.94, 3.66, 29.6], [2.18, 7.07, 29.78]], "largest_force_eV_per_A": 0.185}, "notes_on_the_results": {"warnings": ["The slab of GaAsO₄ carries a field, by which its levels are put 0.49 eV higher at the interface than in its middle. The values are less sure for that.", "Alone, the slab of GaAsO₄ has states deep in its gap, as a face that isn't fully reconstructed does. Its bare levels, the dipole and the work may therefore be far from a real surface's, and so may the line-up where the crystals hardly bond.", "Real CrCl₃ is an antiferromagnet, whose ferromagnetic layers alternate in direction.", "The joined cell has rearranged, moving an atom of Ga in GaAsO₄ by 1.8 Å, and another search could end elsewhere.", "Alone, the slab of GaAsO₄ has rearranged, moving an atom of Ga by 1.8 Å. Its bare levels are that slab's, and the work is measured against it."]}, "run_times": ["structure search with the learned potential PET-MAD and D3 (216 atoms): 764 s on 16 vCPUs (AMD EPYC).", "r²SCAN+rVV10 potentials and edges of a bulk crystal in our DFT code, 2 runs (8 to 18 atoms): 11 to 16 s each on 16 vCPUs (AMD EPYC).", "HSE06 band edges of a bulk crystal in our DFT code, 2 runs (8 to 18 atoms): 15 to 16 s each on 16 vCPUs (AMD EPYC).", "r²SCAN+rVV10 relaxation of a slab in our DFT code, 3 runs (96 to 216 atoms): 92 to 2,380 s each on 16 vCPUs (Intel Xeon).", "r²SCAN+rVV10 single point of a slab in our DFT code, 3 runs (96 to 216 atoms): 22 to 525 s each on 16 vCPUs (AMD EPYC, Intel Xeon)."]}